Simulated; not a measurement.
{"subject": "a clean grain boundary", "material": "WSi2 (C11b)", "boundary": "(107)[010] symmetric tilt boundary", "method": "Plane-wave PAW DFT in our DFT code, at 0 K, without vibrations or spin–orbit coupling. The cell is a periodic bicrystal of 78 atoms, with two equivalent boundaries about 14 Å apart. r²SCAN relaxed its atoms (to 0.01 eV/Å, from a shaken start in place of the program's test for saddles) and its third vector, with the other two held at r²SCAN's bulk lattice. The boundary's energy is the bicrystal's excess over the perfect crystal, on the same k-points in the plane. The work of separation is the energy to part one boundary into two faces in the same repeat, so it has no plastic work and no larger reconstruction. The faces are as the cut leaves them, and may keep part of the boundary. r²SCAN relaxed the faces on a coarser mesh, and their energy is on the bicrystal's. The values in PBEsol and RPBE are single points on r²SCAN's structures, scaled evenly to each method's own bulk volume. The bicrystal's mesh has 88 k-points, a Gaussian smearing of 0.15 eV is extrapolated to none, and the smooth cutoff's middle is 450 eV in r²SCAN, 450 eV in PBEsol and 450 eV in RPBE. The search for lower electronic states was on for these energies.", "search": "Potentials only proposed the structures. 1,054 trials, many with annealing, varied the grains' slide and the boundary's number of atoms, in repeats of up to 2 coincidence cells, at the crystal's own composition. Most ran on the learned potential NEP89, and the learned potential PET-MAD ranked the best. The first two searches, which were independent, ended on the same energy. r²SCAN relaxed 4 candidates, and this is the lowest that ended soundly, or the simplest within 0.003 J/m² plus 0.7% of it. The cut is the weakest that the potential found among 56 flat and wavy ones.", "lab_check": "Our energies of conducting compounds' boundaries have no lab check, as we found no usable measurement.", "our_tests": "These are of samples from all our crystals. Of 62 boundaries searched again, about three times as long and from other seeds, 4 fell by 3 to 5% in energy and no other by over 1%. In 30, grains 1.7 times as thick changed the energy by 1.3% on average (at most 6.5%), and the excess volume by 0.03 Å (10% of its mean). Relaxing 13 again, with no symmetry and the program's own tolerances and test for saddles, left 12 within 0.5%, while one grain of the other transformed. On six, VASP's r²SCAN was within 3% of our DFT code's in the work of separation, and in the energy within 4%, or 0.003 J/m² for a twin of 0.02.", "doubts": ["Its work of separation is an upper bound, as a larger repeat or a further search may find a weaker cut."], "geometry": {"relation": "The upper grain is the lower one turned by 180° about the boundary's normal.", "disorientation_deg": 38, "lower_grain's_directions": {"x": "[010]", "y": "[-701]"}, "r²SCAN_lattice_constants_A": [3.212, 3.212, 7.804], "in_series": ["symmetric tilt about [010], at 38° (the tilt angle, which is 0° on (001))"]}, "boundary_energy_J_m2": {"r²SCAN": 2.326, "PBEsol": 2.29, "RPBE": 2.08}, "work_of_separation_J_m2": {"r²SCAN": 3.17, "PBEsol": 3.44, "RPBE": 2.68}, "agreement": "The methods agree on the sign of the boundary's energy, and span 11% of r²SCAN's value. The methods agree on the sign of the work of separation, and span 24% of r²SCAN's value.", "r²SCAN_form": {"about": "A bond joins unlike atoms within 3.27 Å, so any between like atoms go uncounted. An atom is disturbed if its nearest shells, of twelve or more atoms, lie, as a root mean square, over a tenth of the shortest bond from their places in either grain. A hole's radius is the distance from its middle to the nearest nucleus. Counts are for one boundary.", "excess_volume_A3_per_A2": 0.33, "repeat_in_coincidence_cells": 1, "repeat's_area_A2": 38.2, "the_boundary's_plane_is": "no mirror or glide plane", "disturbed_atoms_per_nm2": 36.6, "net_bonds_missing_per_nm2": 15.7, "bonds_cut_in_separation_per_nm2": 10.5, "shortest_distances_A": {"bicrystal": {"Si–Si": 2.25, "Si–W": 2.5, "W–W": 3.12}, "bulk": {"Si–Si": 2.58, "Si–W": 2.61, "W–W": 3.21}}, "roomiest_hole's_radius_A": {"bicrystal": 2.14, "bulk": 1.74}}, "r²SCAN_sites": {"about": "The 12 most disturbed of the boundary's unlike sites, and then the bulk's.", "columns": ["element", "height_over_the_boundary_A", "in_each_repeat", "bonds", "shortest_bond_A", "mean_bond_A", "voronoi_volume_A3"], "rows": [["Si", -1.04, 1, 6, 2.52, 2.54, 13.9], ["Si", -0.01, 1, 4, 2.53, 2.55, 14.2], ["Si", -0.98, 1, 3, 2.59, 2.65, 15.8], ["Si", 0.21, 1, 4, 2.54, 2.59, 15.3], ["Si", 1.2, 1, 5, 2.5, 2.58, 14.8], ["Si", 1.61, 1, 3, 2.55, 2.56, 14.0], ["W", -0.49, 1, 9, 2.5, 2.61, 14.5], ["Si", -2.0, 1, 4, 2.55, 2.57, 14.4], ["Si", 2.18, 1, 5, 2.61, 2.69, 15.3], ["W", 0.84, 1, 9, 2.52, 2.59, 13.9], ["W", -1.71, 1, 9, 2.54, 2.57, 13.6], ["W", -2.72, 1, 9, 2.56, 2.58, 13.8], ["W", "bulk", null, 10, 2.61, 2.61, 13.4], ["Si", "bulk", null, 5, 2.61, 2.61, 13.4]]}, "r²SCAN_other_forms": [{"repeat_in_coincidence_cells": 2, "boundary_energy_J_m2": 2.421, "excess_volume_A3_per_A2": 0.42}, {"repeat_in_coincidence_cells": 1, "boundary_energy_J_m2": 2.519, "excess_volume_A3_per_A2": 0.67}], "r²SCAN_structure": {"about": "The relaxed bicrystal, in Cartesian Å. One boundary lies at z = 14.02, and the other at about 0.", "cell": [[3.212, 0.0, 0.0], [-1.606, 11.899, 0.0], [0.0, 0.0, 28.049]], "atoms": ["Si 0.00 1.56 0.21", "W 1.61 3.55 0.84", "Si 1.61 10.68 1.20", "Si 0.00 5.40 1.61", "W 1.61 0.61 1.94", "Si 1.61 7.61 2.18", "Si 0.00 2.52 2.63", "W 0.00 9.51 2.96", "Si 1.61 4.48 3.32", "Si 1.61 11.40 3.67", "W 0.00 6.44 3.95", "Si 1.61 1.45 4.39", "Si 1.61 8.40 4.65", "W 0.00 3.40 5.07", "Si 0.00 10.33 5.41", "Si 1.61 5.35 5.73", "W 0.00 0.37 6.14", "Si 0.00 7.30 6.44", "Si 1.61 2.30 6.82", "W 1.61 9.25 7.15", "Si 0.00 4.25 7.53", "Si 0.00 11.18 7.88", "W 1.61 6.20 8.17", "Si 0.00 1.23 8.63", "Si 0.00 8.15 8.88", "W 1.61 3.16 9.28", "Si 1.61 10.09 9.62", "Si 0.00 5.11 9.93", "W 1.61 0.15 10.43", "Si 1.61 7.06 10.60", "Si 0.00 2.08 11.11", "W 0.00 8.96 11.31", "Si 1.61 4.03 11.72", "Si 1.61 10.88 12.02", "W 0.00 6.01 12.31", "Si 1.61 7.86 12.99", "Si 1.61 1.08 13.04", "W 0.00 3.06 13.54", "Si 1.61 4.95 14.02", "Si 1.61 10.34 14.24", "W 0.00 8.34 14.87", "Si 0.00 1.21 15.22", "Si 1.61 6.50 15.64", "W 0.00 11.29 15.97", "Si 0.00 4.29 16.21", "Si 1.61 9.38 16.65", "W 1.61 2.39 16.99", "Si 0.00 7.42 17.34", "Si 0.00 0.50 17.69", "W 1.61 5.46 17.97", "Si 0.00 10.45 18.41", "Si 0.00 3.49 18.68", "W 1.61 8.50 19.10", "Si 1.61 1.57 19.43", "Si 0.00 6.55 19.75", "W 1.61 11.53 20.16", "Si 1.61 4.59 20.46", "Si 0.00 9.59 20.85", "W 0.00 2.65 21.17", "Si 1.61 7.64 21.55", "Si 1.61 0.72 21.90", "W 0.00 5.70 22.19", "Si 1.61 10.67 22.65", "Si 1.61 3.75 22.90", "W 0.00 8.74 23.31", "Si 0.00 1.81 23.64", "Si 1.61 6.79 23.96", "W 0.00 11.75 24.45", "Si 0.00 4.84 24.62", "Si 1.61 9.81 25.13", "W 1.61 2.94 25.33", "Si 0.00 7.87 25.74", "Si 0.00 1.02 26.05", "W 1.61 5.89 26.34", "Si 0.00 4.04 27.01", "Si 0.00 10.81 27.07", "W 1.61 8.84 27.56", "Si 0.00 6.95 28.04"]}, "run_times": ["search for the boundary's low forms, on the learned potential NEP89 (in LAMMPS) and the learned potential PET-MAD, 2 runs: 700 to 753 s each on 16 vCPUs (AMD EPYC).", "r²SCAN relaxation of the bulk, in our DFT code (3 atoms): 136 s on 16 vCPUs (AMD EPYC).", "r²SCAN relaxation of one form of the boundary, with single points of it and of the perfect crystal, in our DFT code, 3 runs (66 to 78 atoms): 178 to 270 s each on 16 vCPUs (AMD EPYC).", "r²SCAN relaxation of one form of the boundary, with single points of it and of the perfect crystal, in our DFT code (150 atoms): 287 s on 32 vCPUs (AMD EPYC).", "r²SCAN single points of the bicrystal and the perfect crystal, in our DFT code, 2 runs (78 atoms): 603 to 922 s each on 16 vCPUs (AMD EPYC).", "search for the weakest cut, on the learned potential PET-MAD (78 atoms): 90 s on 16 vCPUs (AMD EPYC).", "r²SCAN relaxation and single point of the cleaved cell, in our DFT code (78 atoms): 944 s on 16 vCPUs (AMD EPYC).", "PBEsol relaxation of the bulk, in our DFT code (3 atoms): 106 s on 16 vCPUs (AMD EPYC).", "PBEsol single points of the bicrystal and the perfect crystal, in our DFT code (78 atoms): 256 s on 16 vCPUs (AMD EPYC).", "PBEsol single point of the cleaved cell, in our DFT code (78 atoms): 294 s on 16 vCPUs (AMD EPYC).", "RPBE relaxation of the bulk, in our DFT code (3 atoms): 105 s on 16 vCPUs (AMD EPYC).", "RPBE single points of the bicrystal and the perfect crystal, in our DFT code (78 atoms): 346 s on 16 vCPUs (AMD EPYC).", "RPBE single point of the cleaved cell, in our DFT code (78 atoms): 373 s on 16 vCPUs (AMD EPYC).", "r²SCAN single points of the bicrystal and the perfect crystal, in our DFT code (150 atoms): 632 s on 32 vCPUs (AMD EPYC)."]}